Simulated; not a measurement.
{"formula": "Tl2CmP2S7", "space_group": "C2/m", "property": "orbital make-up of the electronic states", "method": {"name": "r²SCAN+rVV10, with Löwdin's projections of the states", "program": "our DFT code", "known_error": "In our tests on 61 crystals, our DFT code and VASP agreed within 0.05 eV on a centre and 1 point on a share nine times in ten, but another choice of orbitals often changes a share by 10 to 60% of itself, and typically moves a centre by 0.1 eV, or by 0.3 for an early metal's d and 0.7 for a metal's p."}, "notes": ["Our DFT code projects the states on free atoms' orbitals, made orthogonal by Löwdin's method, and our own script averages over energy, so counts and shares are approximate.", "A shell's centre is the mean energy of the middle 80% of its filled states, over all its element's atoms, and its marks are the means around their 10% and 90% points. Its count includes its share of the bonds, so a formally empty shell has one too.", "Energies are from the valence-band top, and states are counted down to −12 eV, or −17 for Tl 6s, Tl 6p, Cm 6d, P 3p and S 3p. A shell may have gaps between its marks, so its centre is a mean and needn't be a level. Weight in a distant band can pull a mark far out, and the centre too.", "In reality the 5f states of Cm are much changed by spin–orbit coupling and by correlation, which are left out, so their figures are only a rough guide.", "The shares of the highest filled and the lowest empty state are means over any states that are degenerate with them. Those within 0.3 eV can differ, since a flatter band nearby can outweigh that state.", "The rest of the states lies in shells that aren't named, such as most elements' outer s, or in no orbital, as between the atoms. Most metals' empty p shells aren't projected on, so their neighbours' counts and shares take in part of that weight.", "The d shell of Cm is wide enough to take in part of the neighbours' states, so its weight in the filled states can be too high.", "These states are calculated without spin–orbit coupling, which would split Tl 6p.", "The remaining notes are on the crystal's structure and ground state.", "Nearly all the compounds of Cm from which the hull is built are copies of like elements' compounds, so a missing competing phase is likelier than usual.", "The gap in r²SCAN+rVV10 is typically 20 to 30% too narrow, by our tests.", "r²SCAN+rVV10 can choose the wrong magnetic order, or give one to a crystal that really has none."], "caution": "The crystal's structure or ground state is in some doubt; see the notes after the results.", "values": {"filled_shells": {"Tl 6s": {"electrons_per_atom": 1.9, "centre_eV": -3.77, "lower_mark_eV": -5.5, "upper_mark_eV": -0.9}, "Tl 6p": {"electrons_per_atom": 0.8, "centre_eV": null, "lower_mark_eV": null, "upper_mark_eV": -0.9}, "Cm 6d": {"electrons_per_atom": 1.8, "centre_eV": null, "lower_mark_eV": null, "upper_mark_eV": -0.9}, "Cm 5f": {"electrons_per_atom": 7.1, "centre_eV": -2.47, "lower_mark_eV": -2.7, "upper_mark_eV": -1.7}, "P 3p": {"electrons_per_atom": 2.9, "centre_eV": null, "lower_mark_eV": null, "upper_mark_eV": -3.4}, "S 3p": {"electrons_per_atom": 4.5, "centre_eV": -2.28, "lower_mark_eV": -5.7, "upper_mark_eV": -0.5}}, "shares_within_0.3_eV_of_the_valence_band_top_percent": {"S 3p": 91, "Cm 5f": 3, "Cm 6d": 2, "P 3p": 1, "Tl 6s": 1, "Tl 6p": 1, "the rest": 2}, "shares_within_0.3_eV_of_the_conduction_band_bottom_percent": {"Cm 5f": 26, "S 3p": 21, "Tl 6p": 13, "Cm 6d": 12, "P 3p": 3, "the rest": 24}, "shares_of_the_highest_filled_state_percent": {"S 3p": 95, "Cm 5f": 3, "the rest": 1}, "shares_of_the_lowest_empty_state_percent": {"S 3p": 26, "Cm 5f": 16, "Tl 6p": 16, "Cm 6d": 11, "P 3p": 2, "Tl 6s": 1, "the rest": 28}}, "structure": {"cell": {"a": 20.521, "b": 6.628, "c": 9.274, "beta": 108.58}, "sites": [["Tl", "4i", 0.0126, 0, 0.2584], ["Tl", "4i", 0.3189, 0, 0.6874], ["Cm", "4i", 0.3428, 0, 0.1618], ["P", "4i", 0.1644, 0, 0.057], ["P", "4i", 0.4507, 0, 0.5235], ["S", "4i", 0.2186, 0, 0.9048], ["S", "4i", 0.2301, 0, 0.274], ["S", "4i", 0.4781, 0, 0.7504], ["S", "8j", 0.1004, 0.25, 0.5799], ["S", "8j", 0.1017, 0.2461, 0.0195]], "relaxed_in": "r²SCAN+rVV10", "starting_structure": "a guess, made by putting other elements into another crystal's structure, with its cell estimated from like compounds, by learned potentials and a fit to DFT's volumes"}, "ground_state": {"method": "r²SCAN+rVV10", "program": "our DFT code", "energy_above_hull_meV_per_atom": 0, "magnetic_order": "antiferromagnetic", "kind_of_order_is_decided_in_this_method": false}, "notes_on_the_results": {"notes": ["Part of Tl 6p lies far down, among the s bands, which pull its lower mark down to −13.7 eV, and can pull its centre too, which comes out at −3.97 eV, so neither is given as a value.", "Part of Cm 6d lies far down, among the s bands, which pull its lower mark down to −13.0 eV, and can pull its centre too, which comes out at −3.86 eV, so neither is given as a value.", "Part of P 3p lies far down, among the s bands, which pull its lower mark down to −12.8 eV, and can pull its centre too, which comes out at −7.41 eV, so neither is given as a value.", "The remaining notes are on the crystal's structure and ground state.", "The magnetic order is undecided, since the lowest states are too close to rank with confidence.", "The gap depends on the order: in r²SCAN+rVV10 and on the same k-points, another state, with a net moment of 7.0 μB per formula unit, has a gap that is 0.10 eV narrower."]}, "run_times": {"this_property": ["Our DFT code, r²SCAN+rVV10 single point with density of states (24 atoms, 48 k-points, 567-point k-mesh for the density of states, spin-polarised): 13 min on 16 vCPUs (Intel Xeon)."]}}